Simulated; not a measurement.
{"film": "amorphous Ga–Zn oxide (Ga:Zn = 1:5)", "defect": "an oxygen vacancy", "series": "Oxygen vacancies in amorphous Ga–Zn oxide (Ga:Zn = 1:5), from site to site", "method": "Plane-wave PAW DFT in our DFT code, at the one k-point (¼, ¼, ¼) and at the film's own fixed lattice. r²SCAN found the structures, with the middle of a smooth cutoff at 330 eV in the searches and then at 540 eV. HSE06, DD-PBE0 and HISS are single points at those structures, at 510 eV. DD-PBE0 has 1/ε∞ = 0.288 of exact exchange, by the film's calculated ε∞, and HISS is a double range-separated hybrid. An even number of electrons was relaxed without spin, and then tested for a lower magnetic state in r²SCAN, but in the hybrids only at saddles with a narrow gap. \"HSE06, relaxed\" is no single point, but has each structure converged again in HSE06. At each charge DFT relaxed starting structures about the site, and for a full shell that stayed there a learned potential proposed more. The lowest form at the site was taken, which needn't be the lowest in the cell. Where hops were searched, it then settled, step by step, into any lower minimum that it reaches with its electrons kept, either over less than 0.2 eV or, if that minimum is no hop away, by a way no higher than its lowest hop. Values are for the settled form unless they say otherwise. A vacancy lies at that O site of the perfect film which is left over when all O are matched to those by the least movement, so it can move while trapped electrons stay on some of the same metals. An ionised one often settles at another site, and its main level then includes that move. Annealing, which wasn't done, would let an ionised one find lower sites and the glass close up further about it, and so raise its levels. A hop moves an O or H by over 1.5 Å to another site, or changes what an H is bonded to. It keeps any trapped electrons at every minimum and saddle on its way, and in r²SCAN has a barrier back of at least 0.15 eV. Its barrier is r²SCAN's highest saddle over the start, with no zero-point energy or correction for images. Where it has several, those within 0.1 eV of that one were tested too, and some lower ones, as where its prefactor is large. Its rate adds the waiting time over any of them that lengthens the wait by a quarter or more in some method. An untested one may still be the slowest. A rate is along that one way, and counts no time in any minimum but the start. A hop's end may fall further. A single hop may be undone, so these aren't the activation energies of diffusion. Climbing-image nudged elastic bands (NEBs) ran towards the likeliest neighbouring minima. A saddle was sought at each hump, and any that converged was relaxed down both sides, until saddles, or NEBs with no hump, joined the two ends, or a few rounds had run. The lowest hops found are given, with each sort of end in turn. Rates are from harmonic transition-state theory with quantum modes and no thermal expansion, times Skodje and Truhlar's tunnelling factor for a parabolic barrier. A prefactor is one saddle's rate divided by exp(−barrier/kT), so it includes the zero-point energy, which the barrier leaves out. Every method's rate has r²SCAN's prefactor, in which any other mode within 15 cm⁻¹ of zero counts as 15. The modes are the whole cell's, at the lower cutoff. Structures and charges are r²SCAN's. In, Ga and Zn count as bonded to O within 2.65, 2.35 and 2.5 Å, and to H within 2.45, 2.2 and 2.25. A bond to O is broken or made if it passes that by 0.15 Å on both sides. Coordinates are in Å from the O, the vacant site, the H or the middle of two H.", "film's_making": "The film is modelled by 7 cubic, periodic and stoichiometric cells of 150 atoms, with no surface and no hydrogen of their own. A learned potential cooled each from a melt, at 30 K/ps from 1,900 to 700 K, at no pressure. Most compositions were cooled more slowly, but those like this one then tend to crystallise. 1 more of this film's cells was dropped for beginning to crystallise. r²SCAN relaxed the cells to zero pressure, though a cube keeps a shear stress of about 1 GPa, and aged them: it put a vacancy (neutral, and +2) or a proton at each O, or a hydride beside each metal atom, relaxed, undid that and relaxed again, and kept any form that was over 0.04 eV lower with no O–O or metal–metal bond. A wider search can still find lower ones. A sputtered or ALD film isn't made so, and its structure may differ.", "known_errors": "At 34 sites r²SCAN's search was repeated with twice the effort and another seed. Of their 50 lowest barriers, 37 stayed within 0.05 eV. The rest moved by a median of 24%, and three several-fold, mostly as the defect began in another form. At the full cutoff and with opposite finite differences, 12 hops' r²SCAN prefactors moved by 0.08 of a decade (root mean square; 20%), but the harmonic approximation itself wasn't tested. Converged again in cells eight times as large, in r²SCAN at the lower cutoff, 61 barriers moved by 0.10 eV (root mean square; 12% of their mean), and most where the defect rearranges the film widely. Nine more had saddles whose filled level lay over r²SCAN's conduction edge or within 0.3 eV of it, and at least four of those ionised. Even with their electrons kept at the defect, the nine fell by 25% on average (17% in HSE06 at those structures), and two by over 75%. At the same structures, 31 r²SCAN barriers differed in VASP by 0.05 eV (root mean square; 6%). Against the RPA at the same structures, 36 barriers of defects with H were on average 12% lower in r²SCAN, and 7 to 8% in HSE06 and DD-PBE0, while HISS's scattered by 12%. For 24 of bare vacancies, the root mean square difference was 5% in HSE06 and DD-PBE0, 10% in r²SCAN and 14% in HISS. ", "lab_check": "We found no measured barrier or rate that is known to be this defect's, so these values are unchecked. Models of films' anneals and transistors' drift that were built on like calculations have missed their tests against measurements.", "cell": {"atoms": "Ga12 Zn60 O78", "side_Å": 12.29, "film's_density_g/cm³": 5.27}, "site": "cell 7, site 113 (Zn5), an O that was chosen at random, apart from its cell's others, but its defect then led to a lower form of the cell, in which it needn't be a typical one", "charges": [{"charge": "+2", "start": {"vacant_O_site_in_the_perfect_film": {"its_metals_(and_how_many_O_each_has)": "Zn at 2.00 Å (4 O), Zn at 2.04 Å (4 O), Zn at 2.15 Å (5 O), Zn at 2.18 Å (4 O), Zn at 2.37 Å (4 O)", "Bader_charge_e": -1.28, "electron's_potential_energy_over_the_mean_at_O_eV": 0.12}}, "search": "11 relaxations at neighbouring places, 32 NEBs and 39 saddles", "hops": [{"hop": "the vacancy moves", "saddles_on_the_way": 5, "at_the_highest": "a rearrangement on the way", "film's_change": {"furthest_move": "O by 2.12 Å", "move_over_0.5_Å": "7 O and 5 Zn", "bonds_broken": "1 Ga–O and 6 Zn–O", "bonds_made": "8 Zn–O"}, "saddle": {"its_unstable_mode_moves_most": "O", "moving_O's_metals": "Zn at 1.95 Å (4 O), Zn at 1.97 Å (4 O), Zn at 2.10 Å (4 O), Zn at 2.47 Å (5 O)", "atoms_within_3.5_Å_of_the_moving_O_xyz": "O 0.00 0.00 0.00; Zn 1.39 -0.55 1.25; Zn -1.42 1.36 -0.14; Zn -0.20 -0.35 -2.06; Zn 1.33 1.62 -1.30; O 1.76 -0.25 -2.12; O -1.72 0.84 -2.01; Zn -1.41 -1.03 2.23; O 0.14 -0.02 2.85; O -0.19 2.90 -0.83; Zn -0.04 1.86 2.93", "imaginary_wavenumber_cm⁻¹": 114}, "end": {"metals_about_the_emptied_site": "Zn4"}, "end_over_the_start_eV": {"r²SCAN": 0.15, "HSE06": 0.2, "DD-PBE0": 0.21, "HISS": 0.28, "HSE06, relaxed": 0.2}, "barrier_eV": {"r²SCAN": 0.6, "HSE06": 0.7, "DD-PBE0": 0.74, "HISS": 0.92, "HSE06, relaxed": 0.7}, "barrier's_range_across_methods": {"eV": 0.31, "percent_of_their_mean": 43}, "repeats": [{"method": "Exact exchange with RPA correlation in our DFT code, on r²SCAN's orbitals, with a screening cutoff of 200 eV and at the same k-point and structures. The program warns of so coarse a mesh, but in one InGaZnO₄ cell a 2×2×2 one moved a level and two barriers by under 0.01 eV (about 1% of a barrier).", "barrier_eV": 0.65}], "zero-point_change_eV": -0.07, "rates": {"100 °C": {"prefactor_THz": 95.0, "log10_of_the_rate_per_second": {"r²SCAN": 5.8, "HSE06": 4.6, "DD-PBE0": 3.9, "HISS": 1.6, "HSE06, relaxed": 4.6}, "range_in_decades": 4.2}, "250 °C": {"prefactor_THz": 72.0, "log10_of_the_rate_per_second": {"r²SCAN": 8.0, "HSE06": 7.2, "DD-PBE0": 6.7, "HISS": 5.0, "HSE06, relaxed": 7.2}, "range_in_decades": 3.0}, "400 °C": {"prefactor_THz": 63.0, "log10_of_the_rate_per_second": {"r²SCAN": 9.3, "HSE06": 8.6, "DD-PBE0": 8.2, "HISS": 6.9, "HSE06, relaxed": 8.6}, "range_in_decades": 2.4}}}, {"hop": "the vacancy moves", "saddles_on_the_way": 3, "film's_change": {"furthest_move": "O by 1.64 Å", "move_over_0.5_Å": "4 O, 1 Ga and 4 Zn", "bonds_broken": "2 Ga–O and 2 Zn–O", "bonds_made": "4 Zn–O"}, "saddle": {"its_unstable_mode_moves_most": "O", "moving_O's_metals": "Zn at 1.86 Å (3 O), Zn at 1.87 Å (4 O), Zn at 1.90 Å (4 O)", "atoms_within_3.5_Å_of_the_moving_O_xyz": "O 0.00 0.00 0.00; Zn -1.71 -0.73 0.08; Zn 1.40 -0.69 -1.03; Zn 0.63 1.53 0.92; O -1.67 -1.69 -1.57; O -1.05 2.52 1.50; O 0.96 0.95 2.83; O 3.12 0.03 -0.49; Ga -1.55 2.25 -1.74; Zn -0.05 -0.64 3.19; Zn -0.13 -2.86 -1.60; O -3.19 -0.27 1.05; O 1.69 -0.08 -2.92; O 2.15 2.62 0.26", "imaginary_wavenumber_cm⁻¹": 94}, "end": {"metals_about_the_emptied_site": "GaZn3"}, "end_over_the_start_eV": {"r²SCAN": 0.43, "HSE06": 0.45, "DD-PBE0": 0.49, "HISS": 0.64, "HSE06, relaxed": 0.44}, "barrier_eV": {"r²SCAN": 0.63, "HSE06": 0.65, "DD-PBE0": 0.68, "HISS": 0.73, "HSE06, relaxed": 0.65}, "barrier's_range_across_methods": {"eV": 0.1, "percent_of_their_mean": 15}, "zero-point_change_eV": -0.04, "rates": {"100 °C": {"prefactor_THz": 830.0, "log10_of_the_rate_per_second": {"r²SCAN": 6.4, "HSE06": 6.1, "DD-PBE0": 5.8, "HISS": 5.1, "HSE06, relaxed": 6.2}, "range_in_decades": 1.3}, "250 °C": {"prefactor_THz": 790.0, "log10_of_the_rate_per_second": {"r²SCAN": 8.8, "HSE06": 8.6, "DD-PBE0": 8.4, "HISS": 7.9, "HSE06, relaxed": 8.6}, "range_in_decades": 1.0}, "400 °C": {"prefactor_THz": 780.0, "log10_of_the_rate_per_second": {"r²SCAN": 10.2, "HSE06": 10.0, "DD-PBE0": 9.8, "HISS": 9.4, "HSE06, relaxed": 10.0}, "range_in_decades": 0.7}}}, {"hop": "the vacancy moves", "saddles_on_the_way": 3, "film's_change": {"furthest_move": "O by 2.93 Å", "move_over_0.5_Å": "6 O and 5 Zn", "bonds_broken": "1 Ga–O and 7 Zn–O", "bonds_made": "8 Zn–O"}, "saddle": {"its_unstable_mode_moves_most": "O", "moving_O's_metals": "Zn at 1.90 Å (4 O), Zn at 1.91 Å (4 O), Zn at 2.15 Å (4 O)", "atoms_within_3.5_Å_of_the_moving_O_xyz": "O 0.00 0.00 0.00; Zn -1.09 -1.51 -0.38; Zn 1.54 0.49 -1.03; Zn -1.47 1.06 1.15; O -1.97 -0.83 1.45; Zn 1.69 -1.19 1.92; O 2.39 1.77 0.28; O -0.78 2.86 0.82; O -0.36 -2.98 0.89; Zn 1.08 2.68 1.40; O 2.47 -0.93 -1.91; O 1.21 1.88 -2.46; Ga -1.00 -2.06 2.41; Zn -0.55 1.32 -3.05", "imaginary_wavenumber_cm⁻¹": 139}, "end": {"metals_about_the_emptied_site": "Zn4"}, "end_over_the_start_eV": {"r²SCAN": -0.79, "HSE06": -0.87, "DD-PBE0": -0.84, "HISS": -0.76, "HSE06, relaxed": -0.88}, "barrier_eV": {"r²SCAN": 0.65, "HSE06": 0.65, "DD-PBE0": 0.67, "HISS": 0.71, "HSE06, relaxed": 0.65}, "barrier's_range_across_methods": {"eV": 0.07, "percent_of_their_mean": 10}, "zero-point_change_eV": -0.04, "rates": {"100 °C": {"prefactor_THz": 87.0, "log10_of_the_rate_per_second": {"r²SCAN": 5.2, "HSE06": 5.2, "DD-PBE0": 4.9, "HISS": 4.3, "HSE06, relaxed": 5.2}, "range_in_decades": 0.9}, "250 °C": {"prefactor_THz": 81.0, "log10_of_the_rate_per_second": {"r²SCAN": 7.6, "HSE06": 7.7, "DD-PBE0": 7.4, "HISS": 7.0, "HSE06, relaxed": 7.7}, "range_in_decades": 0.7}, "400 °C": {"prefactor_THz": 78.0, "log10_of_the_rate_per_second": {"r²SCAN": 9.0, "HSE06": 9.0, "DD-PBE0": 8.9, "HISS": 8.6, "HSE06, relaxed": 9.1}, "range_in_decades": 0.5}}}]}, {"charge": "0", "start": {"vacant_O_site_in_the_perfect_film": {"its_metals_(and_how_many_O_each_has)": "Zn at 2.00 Å (4 O), Zn at 2.04 Å (4 O), Zn at 2.15 Å (5 O), Zn at 2.18 Å (4 O), Zn at 2.37 Å (4 O)", "Bader_charge_e": -1.28, "electron's_potential_energy_over_the_mean_at_O_eV": 0.12}, "trapped_electrons": {"of_the_highest_filled_level": "Zn with 3 O has 14% (and gains 0.43 e), Zn with 3 O has 13% (and gains 0.35 e), Zn with 3 O has 11% (and gains 0.27 e)", "closest_of_those_metals": "Zn–Zn at 2.38 Å, against 2.65 in the perfect film"}}, "search": "12 relaxations at neighbouring places, 16 NEBs and 17 saddles", "ionising": "It can give electrons to the conduction band. In r²SCAN the lowest such way found has its top 0.35 eV over the start. That is only an upper bound, and has no rate, since the band lies well over its true edge at this k-point. That way is lower than any hop that was found at this charge, so in r²SCAN it would probably ionise first.", "hops": [{"hop": "the O about it rearrange, while its electrons stay on the same two metals", "saddles_on_the_way": 3, "film's_change": {"furthest_move": "O by 3.50 Å", "move_over_0.5_Å": "3 O and 2 Zn", "bonds_broken": "1 Ga–O and 4 Zn–O", "bonds_made": "4 Zn–O"}, "saddle": {"its_unstable_mode_moves_most": "O", "moving_O's_metals": "Zn at 1.84 Å (3 O), Zn at 1.89 Å (4 O)", "atoms_within_3.5_Å_of_the_moving_O_xyz": "O 0.00 0.00 0.00; Zn 0.01 0.70 -1.70; Zn 0.88 1.06 1.29; Zn -0.52 -1.63 1.86; O 1.31 -0.88 2.02; Zn 2.00 -1.69 0.25; Zn -2.10 1.02 1.42; O -2.21 -0.85 1.56; O -0.67 2.10 1.96; O 1.31 -2.47 -1.42; Zn 1.67 -0.99 -2.57; O -1.58 0.84 -2.74; O 0.83 2.53 -2.17", "imaginary_wavenumber_cm⁻¹": 150}, "end": {"trapped_electrons": {"of_the_highest_filled_level": "Zn with 2 O has 19% (and gains 0.60 e), Zn with 3 O has 12% (and gains 0.31 e), Zn with 3 O has 9% (and gains 0.18 e)", "closest_of_those_metals": "Zn–Zn at 2.41 Å, against 2.65 in the perfect film"}, "metals_about_the_emptied_site": "Zn4"}, "end_over_the_start_eV": {"r²SCAN": 0.7, "HSE06": 0.72, "DD-PBE0": 0.69, "HISS": 0.58, "HSE06, relaxed": 0.72}, "barrier_eV": {"r²SCAN": 1.26, "HSE06": 1.28, "DD-PBE0": 1.23, "HISS": 1.1, "HSE06, relaxed": 1.28}, "barrier's_range_across_methods": {"eV": 0.18, "percent_of_their_mean": 14}, "repeats": [{"method": "Exact exchange with RPA correlation in our DFT code, on r²SCAN's orbitals, with a screening cutoff of 200 eV and at the same k-point and structures. The program warns of so coarse a mesh, but in one InGaZnO₄ cell a 2×2×2 one moved a level and two barriers by under 0.01 eV (about 1% of a barrier).", "barrier_eV": 1.33}], "zero-point_change_eV": 0.05, "rates": {"100 °C": {"prefactor_THz": 3.3, "log10_of_the_rate_per_second": {"r²SCAN": -4.5, "HSE06": -4.7, "DD-PBE0": -4.1, "HISS": -2.4, "HSE06, relaxed": -4.8}, "range_in_decades": 2.4}, "250 °C": {"prefactor_THz": 4.6, "log10_of_the_rate_per_second": {"r²SCAN": 0.5, "HSE06": 0.3, "DD-PBE0": 0.8, "HISS": 2.0, "HSE06, relaxed": 0.3}, "range_in_decades": 1.7}, "400 °C": {"prefactor_THz": 5.2, "log10_of_the_rate_per_second": {"r²SCAN": 3.3, "HSE06": 3.1, "DD-PBE0": 3.5, "HISS": 4.5, "HSE06, relaxed": 3.1}, "range_in_decades": 1.3}}, "notes": ["At the end, in r²SCAN, the highest filled level lies over the conduction edge or within 0.3 eV of it, so in a larger cell the band may take its electrons."]}]}], "note_on_the_runs": "A run of rough relaxations has up to four, with the time of all and the steps of the longest.", "run_times": ["rough r²SCAN relaxations of a search, in our DFT code, 6 runs (149 atoms): 279 to 725 s each on 4 vCPUs (AMD EPYC, Intel Xeon).", "rough r²SCAN bands, with their saddles and descents, in our DFT code, 48 runs (149 atoms): 162 to 3,352 s each on 4 vCPUs (AMD EPYC, Intel Xeon).", "r²SCAN saddle search and single point, in our DFT code, 7 runs (149 atoms): 148 to 737 s each on 8 vCPUs (AMD EPYC, Intel Xeon).", "single points in HSE06, DD-PBE0, HISS, with the search for lower states, in our DFT code, 8 runs (149 atoms): 35 to 65 s each on one H100.", "HSE06 saddle search and single point, in our DFT code, 4 runs (149 atoms): 22 to 25 s each on one H100.", "r²SCAN relaxation and single point, in our DFT code, 4 runs (149 atoms): 129 to 190 s each on 8 vCPUs (AMD EPYC).", "HSE06 relaxation and single point, in our DFT code, 4 runs (149 atoms): 20 to 24 s each on one H100.", "the whole cell's rough r²SCAN force constants, by finite differences, in our DFT code, 7 runs (149 atoms): 133 to 160 s each on one H100.", "single point with r²SCAN, then the RPA, in our DFT code, 4 runs (149 atoms): 67 to 69 s each on one H100.", "single points in r²SCAN, HSE06, DD-PBE0, HISS, with the search for lower states, in our DFT code, 2 runs (149 atoms): 45 to 62 s each on one H100."]}